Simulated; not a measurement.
{"formula": "Tl3TiOF5", "space_group": "P1", "property": "lattice thermal conductivity", "of": {"temperature_K": 300}, "method": {"name": "harmonic phonons by finite displacements in r²SCAN", "program": "Our DFT code for the forces and phonopy 4.13 for the interpolation, with our own scripts for the force constants and sums", "known_error": "In our tests of r²SCAN, 11 of 136 crystals with a measured structure had an imaginary mode, and in 7 crystals whose lowest mode was at 20i to 73i cm⁻¹, VASP's lay within 9 cm⁻¹ of it."}, "notes": ["Wavevectors q are in the reciprocal axes of the conventional cell.", "The vibrations are calculated without spin–orbit coupling, which can shift them with such heavy atoms.", "The remaining notes are on the crystal's structure and ground state.", "In a wide-gap oxide of Ti, V, Nb, Ta, Mo or W, the gap in r²SCAN is typically 0 to 15% below the measured edge of absorption, by our tests."], "caution": "Some of these results are doubtful; see the notes after them.", "values": {"conductivity_W_per_m_K": null}, "structure": {"cell": {"a": 6.014, "b": 6.119, "c": 6.61, "alpha": 64.4, "beta": 63.58, "gamma": 60.93}, "sites": [["Tl", "1a", 0, 0, 0], ["Tl", "1a", 0.2285, 0.2534, 0.2861], ["Tl", "1a", 0.477, 0.52, 0.5585], ["Ti", "1a", 0.7595, 0.7709, 0.7658], ["O", "1a", 1.0018, 0.9044, 0.6442], ["F", "1a", 0.4627, 0.606, 0.916], ["F", "1a", 0.4771, 0.046, 0.9048], ["F", "1a", 0.6192, 0.9245, 0.505], ["F", "1a", 0.8355, 0.5791, 0.0596], ["F", "1a", 0.9813, 0.4615, 0.6578]], "relaxed_in": "r²SCAN", "starting_structure": "a guess, made by putting other elements into another crystal's structure, and relaxing or resizing it with learned potentials"}, "ground_state": {"method": "r²SCAN", "program": "our DFT code", "energy_above_hull_meV_per_atom": 0, "magnetic_order": "none"}, "notes_on_the_results": {"notes": ["No conductivity was calculated, since the Boltzmann equation needs every phonon to be real.", "There are imaginary modes at 1 of the 8 wavevectors that were calculated. The lowest calculated mode is 12i cm⁻¹ at q = (0, 1/2, 0). It has 65% of its kinetic energy on Tl and 35% on F. F moves furthest. So the crystal would probably distort at 0 K, unless zero-point motion prevents it. Heat can make such a structure stable, which harmonic phonons can't show."]}, "run_times": {"this_property": ["Our DFT code, r²SCAN single point, 280 runs: from 16 s (10 atoms, 4×4×4 k-mesh) to 51 s (20 atoms, 32 k-points) on 4 vCPUs (Intel Xeon), summing to 2.7 h.", "Our DFT code, r²SCAN DFPT permittivity and Born charges with their ground state (10 atoms, 60 k-points, further k-points of its own for the field's response): 11 s on 16 vCPUs (Intel Xeon).", "phonopy, phonon spectrum and thermal properties from given force constants (10 atoms): 5 s on 4 vCPUs (AMD EPYC).", "phonopy, phonon density of states from given force constants (10 atoms): 3 s on 4 vCPUs (AMD EPYC).", "Together these used 11 vCPU-hours."]}}